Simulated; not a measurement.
{"property": "how strain changes a point defect's energies", "host": "4H-SiC", "formula": "SiC", "defect": "P on a site of C paired with vanadium on a site of Si", "symbol": "P_C–V_Si", "method": "Plane-wave PAW DFT, in a supercell of 400 sites with one k-point at Γ, Gaussian smearing of 0.01 eV and no symmetry, at 0 K and without vibrations, dispersion or spin–orbit coupling. Each charge starts from its own lowest site, structure and spin, which a search of many sites, rebonded shapes and random moves had found in r²SCAN and HSE06, without strain and with an older build. HSE06 relaxed the atoms to 0.005 eV/Å without strain, and to 0.01 at each strain of the series. DD-r²SCAN and r²SCAN each moved the atoms again, without strain. Each method has its own lattice and elastic constants, and its cutoff's middle is 390 eV in HSE06, 450 eV in DD-r²SCAN and 450 eV in r²SCAN. DD-r²SCAN is a dielectric-dependent global hybrid on r²SCAN, whose 15.1% of exact exchange is the inverse of r²SCAN's optical permittivity. G₀W₀ gives only the slope of the host's gap, on r²SCAN's orbitals and lattice and among 6×6×2 k-points. Each relaxed cell was searched for lower electronic states, with an open shell's net spin held. A strained one starts from the unstrained structure and magnetic order, so another form may come lower under strain. Dipoles come from the stress less the perfect supercell's, averaged over the defect's own symmetry. Charged formation energies have Kumagai and Oba's correction, with r²SCAN's static permittivity and its slope in the strain. Their dipoles take the band edge's own slope, in place of the program's estimated offset.", "known_error": "Against measurements, and as a share of their mean size, HSE06 missed the volumes of 12 dopants in Si, Ge, GaAs and diamond by 20% on average, the pressure shifts of 16 levels in Si, Ge, GaAs and InP by 19%, and the traceless dipoles of 6 defects in Si and diamond by 26%, with every clear sign right. Most of those levels' shifts are largely the band's own. No other host was checked, and so no oxide or nitride.", "definitions": "Strain and stress are positive in tension. The conventional cell's a lies along x and its b in the plane of x and y, and tensors are listed as xx, yy, zz, yz, xz and xy. The elastic dipole is minus the formation energy's slope in the strain, with the atoms' chemical potentials fixed. The relaxation volume is that energy's slope in the pressure, where 1 Å³ is 6.24 meV/GPa. It's the crystal's change of volume at a fixed number of sites. An atom's listed neighbours are only its nearest, and may leave out bonds that are over about a tenth longer. A charged defect's values depend on where its electrons go, and have the Fermi level tied to the valence band's top unless they name the conduction band. Where a strain splits either edge, dipoles and slopes take its mean, while the series takes the highest valence state and the lowest conduction one. Under biaxial strain the crystal is a film on the named plane with a free face, and under uniaxial stress a bar along the named direction with free sides, both by linear elasticity. Slopes are for the printed orientation under each equivalent plane or direction. The series takes at each sign the one that lowers the energy most, as if the defect could turn. Each charge is oriented and turned by itself, so the difference of two charges' printed slopes needn't be a level's. The values hold only for the printed form and its copies under the host's symmetry. Any form on an unlike site or along an unlike bond (basal instead of along c, or the reverse) wasn't strained, though it can lie close in energy and have slopes of the other sign.", "notes": [], "host_crystal": {"space_group": "P6_3mc", "a_b_c_Å": {"HSE06": [3.073, 3.073, 10.056], "DD-r²SCAN": [3.069, 3.069, 10.048], "r²SCAN": [3.078, 3.078, 10.077]}, "volume_per_atom_Å3": {"HSE06": 10.28, "DD-r²SCAN": 10.25, "r²SCAN": 10.33}, "bulk_modulus_GPa": {"HSE06": 233, "DD-r²SCAN": 235, "r²SCAN": 227}, "elastic_constants_in_HSE06_GPa": {"C11": 528, "C12": 115, "C13": 58, "C33": 577, "C44": 171, "C66": 207}, "band_gap_eV": {"HSE06": 3.15, "DD-r²SCAN": 3.51, "r²SCAN": 2.61}, "gap_under_pressure_meV_per_GPa": {"HSE06": 2.4, "DD-r²SCAN": 3.0, "r²SCAN": 2.2, "G₀W₀": 4.4}, "dipole_to_add_per_unit_charge_for_the_conduction_band_in_HSE06_eV": [-2.6, -2.6, 6.7, 0.0, 0.0, 0.0]}, "states": [{"charge": 2, "net_spin_μB": 0, "structure_in_HSE06": {"point_group_within_0.1_Å": "3m", "in_words": "One V has 3 C at 1.89 Å, 1 C at 2.29 Å, 1 P at 2.34 Å and 3 Si at 2.62 Å, and lies 0.74 Å from a site of Si, which in the perfect crystal has 4 neighbours at a mean 1.88 Å. One P has 3 Si at 2.18 Å and 1 V at 2.34 Å, and lies 0.28 Å from a site of C, which in the perfect crystal has 4 neighbours at a mean 1.88 Å.", "nearest_atoms_Å": ["V 0.00 0.00 -1.17", "P 0.00 0.00 1.17", "C 0.00 -1.89 -1.08", "C 1.64 0.94 -1.08", "C -1.64 0.94 -1.08", "Si -1.70 -0.98 2.12", "Si 0.00 1.97 2.12", "Si 1.70 -0.98 2.12", "C 0.00 0.00 -3.46", "Si 0.00 -1.87 -3.00", "Si 1.62 0.94 -3.00", "Si -1.62 0.94 -3.00"]}, "Bader_charges_and_volumes_in_HSE06": "V +1.63 e and 8.0 Å³; P -1.79 e and 21.0 Å³; the perfect host's C -2.87 e and 16.3 Å³; the perfect host's Si +2.87 e and 4.3 Å³", "elastic_dipole_eV": {"HSE06": [25.0, 25.0, -0.4, 0.0, 0.0, 0.0], "DD-r²SCAN": [25.8, 25.8, -0.3, 0.0, 0.0, 0.0], "r²SCAN": [25.9, 25.9, -0.2, 0.0, 0.0, 0.0]}, "relaxation_volume_Å3": {"HSE06": 11.3, "DD-r²SCAN": 11.6, "r²SCAN": 12.1}, "relaxation_volume_with_the_Fermi_level_at_the_conduction_band_Å3": {"HSE06": 12.1, "DD-r²SCAN": 12.6, "r²SCAN": 12.8}, "slopes_of_the_formation_energy": {"meV_per_%_of_biaxial_strain": {"(0 0 1)": {"HSE06": -501, "DD-r²SCAN": -517, "r²SCAN": -518}}, "meV_per_%_of_strain_under_uniaxial_stress": {"[1 0 0], [1 1 0], [0 1 0]": {"HSE06": -198, "DD-r²SCAN": -206, "r²SCAN": -207}}}}, {"charge": 1, "net_spin_μB": 1, "structure_in_HSE06": {"point_group_within_0.04_Å": "m", "in_words": "One V has 3 C at 1.89 to 1.96 Å, 1 P at 2.31 Å, 1 C at 2.38 Å and 3 Si at 2.63 to 2.68 Å, and lies 0.66 Å from a site of Si, which in the perfect crystal has 4 neighbours at a mean 1.88 Å. One P has 3 Si at 2.17 Å and 1 V at 2.31 Å, and lies 0.23 Å from a site of C, which in the perfect crystal has 4 neighbours at a mean 1.88 Å. The largest moments, in μB, are 0.90 on V.", "nearest_atoms_Å": ["V -0.02 0.01 -1.15", "P 0.02 -0.01 1.15", "C -1.66 0.96 -1.16", "C 0.03 -1.95 -1.19", "C 1.70 0.95 -1.19", "Si -1.68 -1.00 2.06", "Si 0.03 1.96 2.06", "Si 1.73 -1.00 2.05", "C 0.04 -0.02 -3.54", "Si -1.58 0.91 -3.06", "Si 0.03 -1.89 -3.05", "Si 1.65 0.92 -3.05"]}, "Bader_charges_and_volumes_in_HSE06": "V +1.57 e and 8.3 Å³; P -1.85 e and 21.1 Å³", "elastic_dipole_eV": {"HSE06": [25.6, 25.5, 6.1, 0.4, -0.7, -0.1], "DD-r²SCAN": [26.4, 26.2, 6.4, 0.4, -0.8, -0.1], "r²SCAN": [25.8, 25.6, 6.1, 0.4, -0.8, -0.1]}, "relaxation_volume_Å3": {"HSE06": 13.1, "DD-r²SCAN": 13.4, "r²SCAN": 13.5}, "relaxation_volume_with_the_Fermi_level_at_the_conduction_band_Å3": {"HSE06": 13.5, "DD-r²SCAN": 13.8, "r²SCAN": 13.8}, "slopes_of_the_formation_energy": {"meV_per_%_of_biaxial_strain": {"(0 0 1)": {"HSE06": -499, "DD-r²SCAN": -514, "r²SCAN": -503}}, "meV_per_%_of_strain_under_uniaxial_stress": {"[1 0 0], [0 1 0]": {"HSE06": -198, "DD-r²SCAN": -206, "r²SCAN": -202}, "[1 1 0]": {"HSE06": -196, "DD-r²SCAN": -203, "r²SCAN": -200}}}}, {"charge": 0, "net_spin_μB": 2, "structure_in_HSE06": {"point_group_within_0.04_Å": "3m", "in_words": "One V has 3 C at 1.99 Å, 1 P at 2.28 Å, 1 C at 2.46 Å and 3 Si at 2.69 Å, and lies 0.60 Å from a site of Si, which in the perfect crystal has 4 neighbours at a mean 1.88 Å. One P has 3 Si at 2.15 Å and 1 V at 2.28 Å, and lies 0.20 Å from a site of C, which in the perfect crystal has 4 neighbours at a mean 1.88 Å. The largest moments, in μB, are 1.63 on V.", "nearest_atoms_Å": ["V 0.00 0.00 -1.14", "P 0.00 0.00 1.14", "C 0.00 -1.99 -1.25", "C 1.72 0.99 -1.25", "C -1.72 0.99 -1.25", "Si -1.70 -0.98 2.02", "Si 0.00 1.97 2.02", "Si 1.70 -0.98 2.02", "C 0.00 0.00 -3.60", "Si 0.00 -1.86 -3.08", "Si 1.61 0.93 -3.08", "Si -1.61 0.93 -3.08"]}, "Bader_charges_and_volumes_in_HSE06": "V +1.44 e and 8.8 Å³; P -1.92 e and 21.1 Å³", "elastic_dipole_eV": {"HSE06": [26.2, 26.2, 13.0, 0.0, 0.0, 0.0], "DD-r²SCAN": [26.9, 26.9, 13.4, 0.0, 0.0, 0.0], "r²SCAN": [25.6, 25.6, 12.8, 0.0, 0.0, 0.0]}, "relaxation_volume_Å3": {"HSE06": 15.0, "DD-r²SCAN": 15.3, "r²SCAN": 15.1}, "slopes_of_the_formation_energy": {"meV_per_%_of_biaxial_strain": {"(0 0 1)": {"HSE06": -498, "DD-r²SCAN": -515, "r²SCAN": -490}}, "meV_per_%_of_strain_under_uniaxial_stress": {"[1 0 0], [1 1 0], [0 1 0]": {"HSE06": -197, "DD-r²SCAN": -205, "r²SCAN": -196}}}}], "levels": [{"transition": "(+2/+1)", "above_the_valence_band_eV": {"HSE06": 0.68, "DD-r²SCAN": 0.8, "r²SCAN": 0.55}, "growth_of_its_distance_from_the_valence_band_meV_per_GPa": {"HSE06": 11, "DD-r²SCAN": 11, "r²SCAN": 9}, "growth_of_its_distance_from_the_conduction_band_meV_per_GPa": {"HSE06": -9, "DD-r²SCAN": -8, "r²SCAN": -7}}, {"transition": "(+1/0)", "above_the_valence_band_eV": {"HSE06": 1.54, "DD-r²SCAN": 1.64, "r²SCAN": 1.28}, "growth_of_its_distance_from_the_valence_band_meV_per_GPa": {"HSE06": 12, "DD-r²SCAN": 12, "r²SCAN": 10}, "growth_of_its_distance_from_the_conduction_band_meV_per_GPa": {"HSE06": -9, "DD-r²SCAN": -9, "r²SCAN": -8}}], "agreement_of_the_methods": "Each of the defect's volumes and slopes has 3 methods. Of the 16 that aren't close to zero, they agree on every sign, and their range is a median 4% of the largest size. They agree on the order of the charges' volumes.", "series_in_HSE06": {"hydrostatic_pressure": {"volume_change_%": [-1.5, 0.0, 1.5], "pressure_GPa": [3.6, 0.0, -3.38], "band_gap_eV": [3.154, 3.146, 3.137], "charge_+2": {"change_in_formation_energy_meV": [250, 0, -243], "the_same_at_the_conduction_band_meV": [266, 0, -261], "mean_distance_from_V_to_its_3_nearest_C_Å": [1.884, 1.891, 1.899], "mean_distance_from_P_to_its_3_nearest_Si_Å": [2.174, 2.183, 2.193]}, "charge_+1": {"change_in_formation_energy_meV": [289, 0, -282], "the_same_at_the_conduction_band_meV": [297, 0, -291], "mean_distance_from_V_to_its_3_nearest_C_Å": [1.929, 1.937, 1.946], "mean_distance_from_P_to_its_3_nearest_Si_Å": [2.159, 2.168, 2.177]}, "charge_0": {"change_in_formation_energy_meV": [330, 0, -323], "mean_distance_from_V_to_its_3_nearest_C_Å": [1.98, 1.99, 1.999], "mean_distance_from_P_to_its_3_nearest_Si_Å": [2.145, 2.153, 2.161]}, "(+2/+1)_above_the_valence_band_eV": [0.721, 0.683, 0.644], "(+1/0)_above_the_valence_band_eV": [1.586, 1.544, 1.503]}, "biaxial_strain_on_(0 0 1)": {"strain_%": [-2.0, -1.0, 0.0, 1.0, 2.0], "stress_GPa": [-13.71, -6.58, 0.0, 6.06, 11.62], "volume_change_per_unit_strain": 1.8, "band_gap_eV": [2.986, 3.073, 3.146, 3.145, 3.042], "rise_of_the_valence_top_beyond_its_mean_slope_meV": [14, 3, 0, 62, 158], "charge_+2": {"change_in_formation_energy_meV": [1058, 515, 0, -370, -658], "the_same_at_the_conduction_band_meV": [738, 370, 0, -372, -866], "mean_distance_from_V_to_its_3_nearest_C_Å": [1.862, 1.876, 1.891, 1.907, 1.922], "mean_distance_from_P_to_its_3_nearest_Si_Å": [2.158, 2.17, 2.183, 2.197, 2.211]}, "charge_+1": {"change_in_formation_energy_meV": [1036, 509, 0, -431, -815], "the_same_at_the_conduction_band_meV": [876, 436, 0, -432, -919], "mean_distance_from_V_to_its_3_nearest_C_Å": [1.905, 1.921, 1.937, 1.954, 1.972], "mean_distance_from_P_to_its_3_nearest_Si_Å": [2.142, 2.155, 2.168, 2.182, 2.196]}, "charge_0": {"change_in_formation_energy_meV": [1011, 502, 0, -494, -977], "mean_distance_from_V_to_its_3_nearest_C_Å": [1.953, 1.971, 1.99, 2.008, 2.028], "mean_distance_from_P_to_its_3_nearest_Si_Å": [2.128, 2.14, 2.153, 2.167, 2.18]}, "(+2/+1)_above_the_valence_band_eV": [0.661, 0.676, 0.683, 0.622, 0.526], "(+1/0)_above_the_valence_band_eV": [1.519, 1.538, 1.544, 1.482, 1.382]}, "uniaxial_stress_along_[1 0 0]_unless_another_is_named": {"strain_%": [-1.0, 0.0, 1.0], "stress_GPa": [-5.12, 0.0, 4.87], "volume_change_per_unit_strain": 0.71, "band_gap_eV": [3.04, 3.146, 3.068], "rise_of_the_valence_top_beyond_its_mean_slope_meV": [55, 0, 50], "charge_+2": {"change_in_formation_energy_meV": [305, 0, -102], "the_same_at_the_conduction_band_meV": [93, 0, -258], "mean_distance_from_V_to_its_3_nearest_C_Å": [1.885, 1.891, 1.897], "mean_distance_from_P_to_its_3_nearest_Si_Å": [2.178, 2.183, 2.189]}, "charge_+1": {"direction": ["[1 1 0]", null, "[1 0 0]"], "change_in_formation_energy_meV": [247, 0, -151], "the_same_at_the_conduction_band_meV": [141, 0, -229], "mean_distance_from_V_to_its_3_nearest_C_Å": [1.931, 1.937, 1.944], "mean_distance_from_P_to_its_3_nearest_Si_Å": [2.163, 2.168, 2.173]}, "charge_0": {"change_in_formation_energy_meV": [193, 0, -200], "mean_distance_from_V_to_its_3_nearest_C_Å": [1.982, 1.99, 1.997], "mean_distance_from_P_to_its_3_nearest_Si_Å": [2.148, 2.153, 2.159]}, "(+2/+1)_above_the_valence_band_eV": [0.625, 0.683, 0.633], "(+1/0)_above_the_valence_band_eV": [1.49, 1.544, 1.495]}}, "run_times": ["HSE06 relaxation and search for lower states of the perfect supercell, in the DFT code (400 atoms): 36 s on one H200.", "HSE06 relaxation and search for lower states, in the DFT code, 3 runs (400 atoms): 41 to 63 s each on one H100.", "HSE06 relaxations and searches for lower states under strain of the perfect supercell, in the DFT code, 3 runs (400 atoms): 63 to 113 s each on one H200.", "HSE06 relaxations and searches for lower states under strain, in the DFT code, 3 runs (400 atoms): 257 to 375 s each on one H100.", "HSE06 relaxations and searches for lower states under strain of the perfect supercell, in the DFT code (400 atoms): 61 s on one H100.", "DD-r²SCAN relaxation and search for lower states of the perfect supercell, in the DFT code (400 atoms): 45 s on one H100.", "DD-r²SCAN relaxation and search for lower states, in the DFT code, 3 runs (400 atoms): 55 to 79 s each on one H100.", "r²SCAN relaxation and search for lower states of the perfect supercell, in the DFT code (400 atoms): 122 s on 16 vCPUs (AMD EPYC).", "r²SCAN relaxation and search for lower states, in the DFT code, 3 runs (400 atoms): 313 to 500 s each on 16 vCPUs (AMD EPYC 9755, Intel Xeon 6975P-C)."]}